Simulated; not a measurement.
{"series": "Pairs of S on a site of O with a defect between the sites in monoclinic HfO2, at the charge +1", "what_changes": "the partner", "about": "These values are gathered from the members' own records, and the series may have further members that aren't given here. A pair of members is compared in the methods that have both. The methods disagree on it if two put it in opposite orders, each by more than any stated margin, and it's otherwise too close to tell if one is within that margin. Signs are counted likewise. A percentage is null where the mean size is within the margin. Agreement between methods doesn't show that they're right.", "quantities": [{"quantity": "the relaxation volume with the Fermi level tied to the conduction band's edge, in Å³", "methods_and_checks": ["Plane-wave PAW DFT, from supercells' stresses, with each method on its own lattice. Against measurements, and as a share of their mean size, HSE06 missed the volumes of 12 dopants in Si, Ge, GaAs and diamond by 20% on average, the pressure shifts of 16 levels in Si, Ge, GaAs and InP by 19%, and the traceless dipoles of 6 defects in Si and diamond by 26%, with every clear sign right. Most of those levels' shifts are largely the band's own. No other host was checked, and so no oxide or nitride."], "members": [{"member": "an interstitial Cu", "HSE06": 8.7, "DD-r²SCAN": 8.0, "r²SCAN": 8.0}, {"member": "an interstitial F", "HSE06": 14.3, "DD-r²SCAN": 17.4, "r²SCAN": 17.2}, {"member": "an interstitial H", "HSE06": 5.2, "DD-r²SCAN": 4.4, "r²SCAN": 4.7}], "agreement": {"margin": 0.7, "all methods": {"on_each_member's_sign": {"agree": 3, "disagree": 0}, "on_each_pair's_order": {"agree": 3, "disagree": 0}}, "DD-r²SCAN against HSE06": {"on_each_member's_sign": {"agree": 3, "disagree": 0}, "on_each_pair's_order": {"agree": 3, "disagree": 0}, "mean_difference": 0.533, "mean_absolute_difference_as_percent_of_the_mean_size": 16.3, "mean_absolute_difference_in_changes_between_members_as_percent_of_their_mean_size": 42.9}, "r²SCAN against HSE06": {"on_each_member's_sign": {"agree": 3, "disagree": 0}, "on_each_pair's_order": {"agree": 3, "disagree": 0}, "mean_difference": 0.567, "mean_absolute_difference_as_percent_of_the_mean_size": 14.5, "mean_absolute_difference_in_changes_between_members_as_percent_of_their_mean_size": 39.6}}}]}